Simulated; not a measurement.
{"formula": "YNb6Cl18", "space_group": "R-3", "property": "effective masses", "method": {"name": "r²SCAN+rVV10 without spin–orbit coupling or phonons, as the bare bands' conductivity masses, averaged over each edge's carriers at 300 K", "program": "The DFT code and BoltzTraP2 26.3.1"}, "notes": ["A carrier's mass is the harmonic mean over directions.", "The distance to the next band is the least at one k-point, among the states within 0.1 eV of the edge.", "The moments are held in their order, which a real crystal may have lost at 300 K. Another order, even of nearly the same energy, can halve or double a heavy mass.", "Values are capped at 50 mₑ. A heavier mass is only rough, and the interpolation's noise can make it far too light.", "The remaining notes are on the crystal's structure and ground state.", "r²SCAN+rVV10 can choose the wrong magnetic order, or give one to a crystal that really has none."], "caution": "Some of these results are doubtful; see the notes after them.", "values": {"electron_mass_mₑ": "over 50", "electron_masses_by_direction_mₑ": {"in the ab plane": "over 50", "along c": "over 50"}, "electron_density_of_states_mass_mₑ": 12, "effective_density_of_conduction_states_at_300_K_per_cm3": 1e+21, "distance_to_the_next_conduction_band_of_its_spin_eV": 0.75, "hole_mass_mₑ": "over 50", "hole_masses_by_direction_mₑ": {"in the ab plane": "over 50", "along c": "over 50"}, "hole_density_of_states_mass_mₑ": 9.6, "effective_density_of_valence_states_at_300_K_per_cm3": 7.5e+20, "distance_to_the_next_valence_band_of_its_spin_eV": 1.0}, "structure": {"cell": {"a": 9.245, "c": 25.33}, "sites": [["Y", "3a", 0, 0, 0], ["Nb", "18f", 0.0403, 0.2009, 0.5476], ["Cl", "18f", 0.0352, 0.2498, 0.9402], ["Cl", "18f", 0.0464, 0.2327, 0.3898], ["Cl", "18f", 0.056, 0.2469, 0.1673]], "relaxed_in": "r²SCAN+rVV10", "starting_structure": "a guess, made by putting other elements into another crystal's structure, and relaxing or resizing it with learned potentials"}, "ground_state": {"method": "r²SCAN+rVV10", "program": "dft", "energy_above_hull_meV_per_atom": 2, "magnetic_order": "antiferromagnetic", "kind_of_order_is_decided_in_this_method": false}, "notes_on_the_results": {"notes": ["Electrons: 62 mₑ in the ab plane and 2300 along c, with a harmonic mean of 92. Their density-of-states mass, with all bands and valleys, is 12.0 mₑ. At the edge's own wavevector, the next band of its spin lies 0.81 eV higher. Among the states within 0.1 eV of the edge, that vertical distance falls to about 0.75 eV.", "Holes: 58 mₑ in the ab plane and 1700 along c, with a harmonic mean of 86. Their density-of-states mass, with all bands and valleys, is 9.63 mₑ. At the edge's own wavevector, the next band of its spin lies 1.05 eV lower. Among the states within 0.1 eV of the edge, that vertical distance falls to about 1.00 eV.", "The gap of these bands, 0.29 eV, is well under HSE06's, 0.70, so their edges may be other states than the real ones, or have other shapes.", "The magnetic cell is twice as large as the crystal's primitive cell. That folds the bands, so the next band can be the same one, brought from another wavevector.", "The remaining notes are on the crystal's structure and ground state.", "The magnetic order is undecided, since the lowest states are too close to rank with confidence. Each spin is spread over several atoms or lies between them. The spin density's absolute value adds up to 1.15 μB per formula unit, and the moments within atomic spheres, without their signs, to 0.62. The state that counts as parallel spins has a net moment of 1.00 μB per formula unit.", "The gap depends on the order: in r²SCAN+rVV10 and on the same k-points, another state, with a net moment of 1.0 μB per formula unit, has a gap that is 0.05 eV narrower.", "In r²SCAN+rVV10, a gap as narrow as this crystal's is often half the real one, or less."], "on_the_method": {"known_error": "We have no test on magnets or on bands as narrow as its electrons' and holes', whose masses depend strongly on the functional, and whose real carriers often hop as small polarons."}}, "run_times": {"this_property": ["r²SCAN+rVV10 single point with band energies, 4 runs (50 atoms, 32 k-points, spin-polarised): from 74 s (bands at 9 k-points) to 7.3 min (bands at 320 k-points) on 16 vCPUs (Intel Xeon), summing to 16 min.", "r²SCAN+rVV10 single point with band energies (50 atoms, 32 k-points, bands at 1 k-point, spin-polarised): 1.8 min on 4 vCPUs (Intel Xeon).", "BoltzTraP2, band interpolation and Boltzmann transport (50 atoms, 4 bands, 9 irreducible k-points): 3 s on 4 vCPUs (Intel Xeon).", "Together these used 4.5 vCPU-hours."]}}